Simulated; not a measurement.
{"series": "Adsorption of the compounds MH3 on Si(100)-(2×1), with one Cl on each dimer atom", "what_changes": "the central atom M", "about": "These values are gathered from the members' own records, and the series may have further members that aren't given here. A pair of members is compared in the methods that have both. The methods disagree on it if two put it in opposite orders, each by more than any stated margin, and it's otherwise too close to tell if one is within that margin. Signs are counted likewise. A percentage is null where the mean size is within the margin. Agreement between methods doesn't show that they're right.", "quantities": [{"quantity": "adsorption energy, in eV", "methods_and_checks": ["Plane-wave PAW DFT, with one adsorbate in a periodic slab's cell. A learned potential proposed the poses, r²SCAN+rVV10 relaxed the best, and the other functionals took its lowest structure, which they relaxed again on metals and left as it was elsewhere, so another form may be lower in them. Each value is for the lowest structure found in which the adsorbate stays whole, counted from the clean slab and the free adsorbate, and is negative for binding. A member that reacted in every start, or in effect in its lowest structure, is missing. Reactions weren't searched for and no barrier was calculated, so a member with no remark on a lower product may be only metastable too. Members can also differ in their cell, as each one's coverage shows, and unlike surfaces in their slab's thickness and in how fully they're ended."], "members": [{"member": "BH3", "note": "0.8 per nm²; B bonded to the surface's Cl at 2.13 Å; counted from the monomer, though its vapour can be largely dimers; the search also met a lower product of a reaction, at -0.53 eV in r²SCAN+rVV10; its class is unchecked against measurements", "r²SCAN+rVV10": -0.34, "rev-vdW-DF2": -0.32, "RPBE-D3": -0.15, "HSE06-D3": -0.35, "ωB97M-V": -0.33}, {"member": "PH3", "note": "0.8 per nm²; no bond to the surface; its class is unchecked against measurements", "r²SCAN+rVV10": -0.15, "rev-vdW-DF2": -0.14, "RPBE-D3": -0.14, "HSE06-D3": -0.18, "ωB97M-V": -0.16}, {"member": "AsH3", "note": "0.8 per nm²; no bond to the surface; its class is unchecked against measurements", "r²SCAN+rVV10": -0.15, "rev-vdW-DF2": -0.13, "RPBE-D3": -0.15, "HSE06-D3": -0.2, "ωB97M-V": -0.17}], "agreement": {"margin": 0.05, "all methods": {"on_each_member's_sign": {"agree": 3, "disagree": 0}, "on_each_pair's_order": {"agree": 0, "disagree": 0, "too_close_to_tell": 3}}, "rev-vdW-DF2 against r²SCAN+rVV10": {"on_each_member's_sign": {"agree": 3, "disagree": 0}, "on_each_pair's_order": {"agree": 2, "disagree": 0, "too_close_to_tell": 1}, "mean_difference": 0.0167, "mean_absolute_difference_as_percent_of_the_mean_size": 7.8, "mean_absolute_difference_in_changes_between_members_as_percent_of_their_mean_size": 5.3}, "RPBE-D3 against r²SCAN+rVV10": {"on_each_member's_sign": {"agree": 3, "disagree": 0}, "on_each_pair's_order": {"agree": 0, "disagree": 0, "too_close_to_tell": 3}, "mean_difference": 0.0667, "mean_absolute_difference_as_percent_of_the_mean_size": 31.2, "mean_absolute_difference_in_changes_between_members_as_percent_of_their_mean_size": 100.0}, "HSE06-D3 against r²SCAN+rVV10": {"on_each_member's_sign": {"agree": 3, "disagree": 0}, "on_each_pair's_order": {"agree": 2, "disagree": 0, "too_close_to_tell": 1}, "mean_difference": -0.03, "mean_absolute_difference_as_percent_of_the_mean_size": 14.1, "mean_absolute_difference_in_changes_between_members_as_percent_of_their_mean_size": 21.1}, "ωB97M-V against r²SCAN+rVV10": {"on_each_member's_sign": {"agree": 3, "disagree": 0}, "on_each_pair's_order": {"agree": 2, "disagree": 0, "too_close_to_tell": 1}, "mean_difference": -0.00667, "mean_absolute_difference_as_percent_of_the_mean_size": 6.3, "mean_absolute_difference_in_changes_between_members_as_percent_of_their_mean_size": 15.8}}}]}